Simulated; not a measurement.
{"property": "how strain changes a point defect's energies", "host": "monoclinic ZrO2", "formula": "ZrO2", "defect": "C on a site of O paired with F on a site of O", "symbol": "C_O–F_O", "method": "Plane-wave PAW DFT, in a supercell of 144 sites with one k-point away from Γ, Gaussian smearing of 0.01 eV and no symmetry, at 0 K and without vibrations, dispersion or spin–orbit coupling. Each charge starts from its own lowest site, structure and spin, which a search of many sites, rebonded shapes and random moves had found in r²SCAN and HSE06, without strain and with an older build. HSE06 relaxed the atoms to 0.005 eV/Å without strain, and to 0.01 at each strain of the series. DD-r²SCAN and r²SCAN each moved the atoms again, without strain. Each method has its own lattice and elastic constants, and its cutoff's middle is 510 eV in HSE06, 570 eV in DD-r²SCAN and 570 eV in r²SCAN. DD-r²SCAN is a dielectric-dependent global hybrid on r²SCAN, whose 20.6% of exact exchange is the inverse of r²SCAN's optical permittivity. Each relaxed cell was searched for lower electronic states. A strained one starts from the unstrained structure and magnetic order, so another form may come lower under strain. Dipoles come from the stress less the perfect supercell's, averaged over the defect's own symmetry. Charged formation energies have Kumagai and Oba's correction, with r²SCAN's static permittivity and its slope in the strain. Their dipoles take the band edge's own slope, in place of the program's estimated offset.", "known_error": "Against measurements, and as a share of their mean size, HSE06 missed the volumes of 12 dopants in Si, Ge, GaAs and diamond by 20% on average, the pressure shifts of 16 levels in Si, Ge, GaAs and InP by 19%, and the traceless dipoles of 6 defects in Si and diamond by 26%, with every clear sign right. Most of those levels' shifts are largely the band's own. No other host was checked, and so no oxide or nitride.", "definitions": "Strain and stress are positive in tension. The conventional cell's a lies along x and its b in the plane of x and y, and tensors are listed as xx, yy, zz, yz, xz and xy. The elastic dipole is minus the formation energy's slope in the strain, with the atoms' chemical potentials fixed. The relaxation volume is that energy's slope in the pressure, where 1 Å³ is 6.24 meV/GPa. It's the crystal's change of volume at a fixed number of sites. An atom's listed neighbours are only its nearest, and may leave out bonds that are over about a tenth longer. A charged defect's values depend on where its electrons go, and have the Fermi level tied to the valence band's top unless they name the conduction band. Where a strain splits either edge, dipoles and slopes take its mean, while the series takes the highest valence state and the lowest conduction one. Under biaxial strain the crystal is a film on the named plane with a free face, and under uniaxial stress a bar along the named direction with free sides, both by linear elasticity. The values hold only for the printed form and its copies under the host's symmetry. Any form on an unlike site or along an unlike bond wasn't strained, though it can lie close in energy and have slopes of the other sign.", "notes": ["By the search it can also take the charge +5 and +7, at which it wasn't strained."], "host_crystal": {"space_group": "P2_1/c", "a_b_c_Å": {"HSE06": [5.15, 5.197, 5.323], "DD-r²SCAN": [5.135, 5.199, 5.305], "r²SCAN": [5.153, 5.225, 5.33]}, "β_in_HSE06_degrees": 99.6, "volume_per_atom_Å3": {"HSE06": 11.71, "DD-r²SCAN": 11.65, "r²SCAN": 11.8}, "bulk_modulus_GPa": {"HSE06": 203, "DD-r²SCAN": 185, "r²SCAN": 176}, "elastic_constants_in_HSE06_GPa": {"C11": 344, "C12": 177, "C13": 107, "C15": 45, "C22": 393, "C23": 170, "C25": -6, "C33": 293, "C35": 1, "C44": 87, "C46": -10, "C55": 92, "C66": 130}, "band_gap_eV": {"HSE06": 5.3, "DD-r²SCAN": 6.02, "r²SCAN": 4.15}, "gap_under_pressure_meV_per_GPa": {"HSE06": -3.6, "DD-r²SCAN": 1.9, "r²SCAN": 0.8}, "dipole_to_add_per_unit_charge_for_the_conduction_band_in_HSE06_eV": [0.1, 3.7, -3.5, 0.0, -2.1, 0.0]}, "states": [{"charge": -1, "net_spin_μB": 0, "structure_in_HSE06": {"point_group_within_0.1_Å": "1", "in_words": "One F has 3 Zr at 2.10 to 2.35 Å, and lies 0.23 Å from a site of O, which in the perfect crystal has 3 neighbours at a mean 2.08 Å. One C has 4 Zr at 2.11 to 2.15 Å, and lies on a site of O, which in the perfect crystal has 4 neighbours at a mean 2.21 Å.", "nearest_atoms_Å": ["F -1.22 -0.19 -0.44", "C 1.22 0.16 0.42", "Zr -2.84 -1.48 -0.74", "Zr -0.19 -0.97 1.52", "Zr 1.95 1.60 1.83", "Zr 2.35 -1.31 -0.68", "Zr 0.31 1.27 -1.18"]}, "Bader_charges_and_volumes_in_HSE06": "F -0.82 e and 11.5 Å³; C -1.89 e and 15.3 Å³; the perfect host's O -1.36 e and 12.7 Å³; the perfect host's Zr +2.73 e and 9.8 Å³", "elastic_dipole_eV": {"HSE06": [12.0, 6.3, 5.0, -0.5, -0.7, 1.6], "DD-r²SCAN": [13.4, 6.5, 7.6, -0.5, -1.1, 1.5], "r²SCAN": [12.7, 6.1, 7.0, -0.5, -1.0, 1.5]}, "relaxation_volume_Å3": {"HSE06": 6.4, "DD-r²SCAN": 9.0, "r²SCAN": 8.9}, "relaxation_volume_with_the_Fermi_level_at_the_conduction_band_Å3": {"HSE06": 7.0, "DD-r²SCAN": 8.7, "r²SCAN": 8.8}, "slopes_of_the_formation_energy": {"meV_per_%_of_biaxial_strain": {"(0 0 1)": {"HSE06": -139, "DD-r²SCAN": -126, "r²SCAN": -121}}, "meV_per_%_of_strain_under_uniaxial_stress": {"[1 0 0]": {"HSE06": -92, "DD-r²SCAN": -110, "r²SCAN": -103}}}}], "agreement_of_the_methods": "Each of the defect's volumes and slopes has 3 methods. Of the 4 that aren't close to zero, they agree on every sign, and their range is a median 18% of the largest size.", "series_in_HSE06": {"hydrostatic_pressure": {"volume_change_%": [-1.5, 0.0, 1.5], "pressure_GPa": [2.91, 0.0, -3.05], "band_gap_eV": [5.294, 5.296, 5.311], "charge_-1": {"change_in_formation_energy_meV": [140, 0, -110], "mean_distance_from_F_to_its_3_nearest_Zr_Å": [2.213, 2.226, 2.239], "mean_distance_from_C_to_its_4_nearest_Zr_Å": [2.131, 2.142, 2.153]}}, "biaxial_strain_on_(0 0 1)": {"strain_%": [-2.0, -1.0, 0.0, 1.0, 2.0], "stress_GPa": [-8.19, -4.09, 0.0, 3.97, 7.74], "volume_change_per_unit_strain": 1.05, "band_gap_eV": [5.553, 5.396, 5.296, 5.226, 5.17], "rise_of_the_valence_top_beyond_its_mean_slope_meV": [-42, -12, 0, -10, -36], "charge_-1": {"change_in_formation_energy_meV": [312, 148, 0, -131, -246], "mean_distance_from_F_to_its_3_nearest_Zr_Å": [2.218, 2.219, 2.226, 2.235, 2.247], "mean_distance_from_C_to_its_4_nearest_Zr_Å": [2.132, 2.136, 2.142, 2.147, 2.153]}}, "uniaxial_stress_along_[1 0 0]": {"strain_%": [-1.0, 0.0, 1.0], "stress_GPa": [-2.3, 0.0, 2.43], "volume_change_per_unit_strain": 0.47, "band_gap_eV": [5.296, 5.296, 5.285], "charge_-1": {"change_in_formation_energy_meV": [94, 0, -89], "mean_distance_from_F_to_its_3_nearest_Zr_Å": [2.222, 2.226, 2.23], "mean_distance_from_C_to_its_4_nearest_Zr_Å": [2.14, 2.142, 2.143]}}}, "run_times": ["HSE06 relaxation and search for lower states of the perfect supercell, in the DFT code (144 atoms): 37 s on one H200.", "HSE06 relaxation and search for lower states, in the DFT code (144 atoms): 31 s on one H200.", "HSE06 relaxations and searches for lower states under strain of the perfect supercell, in the DFT code, 2 runs (144 atoms): 54 to 107 s each on one H100.", "HSE06 relaxations and searches for lower states under strain of the perfect supercell, in the DFT code (144 atoms): 51 s on one H200.", "HSE06 relaxations and searches for lower states under strain, in the DFT code (144 atoms): 14,362 s on 16 vCPUs (AMD EPYC 9755).", "DD-r²SCAN relaxation and search for lower states of the perfect supercell, in the DFT code (144 atoms): 49 s on one H200.", "DD-r²SCAN relaxation and search for lower states, in the DFT code (144 atoms): 3,509 s on 16 vCPUs (Intel Xeon).", "r²SCAN relaxation and search for lower states of the perfect supercell, in the DFT code (144 atoms): 147 s on 8 vCPUs (AMD EPYC).", "r²SCAN relaxation and search for lower states, in the DFT code (144 atoms): 278 s on 8 vCPUs (Intel Xeon)."]}